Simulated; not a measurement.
{"material": "amorphous Si₁₄Ge₅Te₅₉.₁Se₂₁.₉", "family": "chalcogenide glasses", "design": {"Ge": 5, "As": 0, "Sb": 0, "Si": 14, "Ga": 0, "chalcogens": {"Te": 73, "Se": 27}}, "nominal_atomic_percent": {"Si": 14, "Ge": 5, "Te": 59.13, "Se": 21.87}, "method": "One small cell of this glass, which a learned potential quenched from the melt. r²SCAN-D3 in the DFT code relaxed the atoms without spin, in a cell whose volume the potential had set, and HSE06 was run on the result. A gap lies between a cell's highest filled and lowest empty levels at Γ. The gap without tail states leaves about four orbitals per hundred atoms out of each band. The formation energy is from the elements' crystals, with no correction. The quench is many orders of magnitude faster than any real melt's, and the glass has no hydrogen or pores, so a deposited film may be denser or lighter. This composition may crystallise or unmix when it is really melted. In tests r²SCAN-D3 lowered the potential's resting cells by 20 to 75 meV/atom, so the potential's structures are approximate.", "check_against_measurements": "None of these values has been checked against measurements.", "atoms_in_the_cell": {"Ge": 4, "Se": 17, "Si": 11, "Te": 47}, "shows_crystalline_order": false, "formation_energy_ev_per_atom": -0.041, "r2scan_gap_ev": 0.622, "r2scan_gap_without_tail_states_ev": 1.123, "hse06_gap_ev": 0.991, "hse06_gap_without_tail_states_ev": 1.545, "relaxation": {"converged": true, "steps": 19, "energy_change_ev": -2.336, "largest_force_left_ev_per_angstrom": 0.055}, "structure_from_the_learned_potential": {"cubic_cell_side_angstrom": 14.143, "positions_angstrom": {"Ge": [[10.414, 11.734, 8.859], [9.123, 1.166, 8.427], [6.334, 12.514, 9.042], [9.918, 6.423, 4.935]], "Se": [[5.159, 2.724, 5.278], [12.15, 6.025, 8.223], [10.142, 10.745, 13.405], [6.269, 3.656, 12.186], [12.384, 13.089, 9.141], [11.911, 6.402, 3.586], [2.09, 12.459, 3.757], [13.268, 11.374, 5.783], [12.053, 7.723, 14.063], [7.891, 6.738, 3.678], [7.203, 2.585, 8.535], [1.405, 13.539, 7.354], [9.957, 8.445, 6.319], [10.634, 9.639, 2.906], [10.879, 2.586, 9.315], [9.675, 0.35, 6.265], [7.147, 10.256, 1.247]], "Si": [[5.462, 2.773, 14.134], [10.938, 7.592, 1.908], [4.573, 5.21, 12.119], [14.015, 6.601, 0.293], [5.503, 1.718, 7.296], [10.437, 7.575, 8.355], [10.407, 4.515, 8.191], [0.528, 13.116, 5.277], [9.359, 10.805, 1.403], [13.939, 11.991, 7.883], [3.893, 4.961, 8.227]], "Te": [[0.681, 14.059, 0.326], [8.643, 13.374, 10.232], [2.604, 9.628, 7.229], [3.48, 1.382, 13.307], [13.645, 4.156, 0.908], [7.988, 2.489, 3.109], [3.968, 9.601, 12.419], [2.224, 2.235, 2.492], [0.718, 10.034, 9.199], [6.629, 9.916, 9.268], [9.481, 12.986, 2.641], [10.899, 13.185, 13.075], [12.118, 13.406, 1.439], [13.246, 0.874, 4.324], [8.648, 6.016, 9.207], [10.036, 2.681, 13.603], [5.32, 5.405, 6.159], [0.92, 10.218, 1.226], [0.076, 10.178, 12.625], [5.886, 8.231, 6.431], [4.971, 4.551, 1.726], [1.25, 7.536, 2.174], [9.487, 11.911, 6.429], [10.547, 2.829, 2.168], [6.69, 9.991, 12.067], [5.685, 13.414, 6.657], [1.445, 4.412, 4.101], [4.689, 9.17, 4.134], [6.541, 11.172, 3.612], [12.478, 3.494, 12.638], [6.939, 0.982, 0.984], [4.922, 6.719, 14.136], [9.764, 3.94, 5.823], [4.863, 6.544, 9.99], [1.454, 5.675, 8.129], [0.056, 2.924, 5.954], [8.754, 6.507, 1.308], [3.657, 10.747, 0.772], [0.808, 12.787, 12.061], [2.209, 4.288, 12.3], [4.07, 13.031, 10.239], [5.358, 13.543, 12.627], [3.601, 2.491, 8.803], [1.568, 7.36, 5.969], [1.04, 6.86, 12.211], [3.588, 0.492, 4.181], [10.856, 9.393, 10.037]]}}, "structure_relaxed_by_dft": {"cubic_cell_side_angstrom": 14.143, "positions_angstrom": {"Ge": [[10.43, 11.432, 8.481], [9.241, 1.022, 8.192], [6.514, 12.546, 8.966], [9.924, 6.497, 4.957]], "Se": [[5.517, 2.736, 5.179], [12.143, 5.901, 8.443], [9.724, 10.851, 13.394], [6.271, 3.906, 12.187], [12.218, 12.881, 9.357], [11.946, 6.53, 3.66], [2.166, 12.392, 4.144], [13.342, 11.327, 6.006], [12.026, 7.349, 14.044], [7.981, 7.096, 3.694], [7.349, 2.419, 8.629], [1.248, 13.725, 7.617], [9.966, 8.342, 6.485], [10.803, 9.74, 2.704], [11.028, 2.405, 9.091], [10.364, 0.198, 6.198], [7.075, 9.802, 1.417]], "Si": [[5.436, 3.051, 0.006], [10.948, 7.602, 1.923], [4.524, 5.385, 11.972], [14.04, 6.26, 0.242], [5.703, 1.786, 7.197], [10.398, 7.426, 8.552], [10.406, 4.427, 8.22], [0.533, 13.14, 5.521], [9.163, 10.75, 1.433], [13.913, 12.036, 8.107], [4.007, 5.121, 7.979]], "Te": [[0.372, 14.061, 0.352], [8.842, 13.272, 10.018], [2.923, 9.628, 7.899], [3.6, 1.387, 13.383], [13.863, 3.792, 0.765], [8.015, 2.677, 3.288], [3.901, 9.521, 11.97], [2.414, 2.065, 2.554], [0.724, 10.19, 9.497], [6.807, 9.978, 9.222], [8.901, 12.95, 2.764], [10.218, 13.748, 13.519], [12.052, 13.382, 1.364], [13.312, 0.879, 4.434], [8.583, 5.793, 9.262], [10.018, 2.594, 13.792], [5.496, 5.584, 5.95], [1.312, 9.831, 1.413], [13.587, 10.187, 13.283], [5.65, 8.437, 6.223], [4.895, 4.893, 1.578], [1.238, 7.107, 2.211], [9.48, 12.076, 5.473], [10.694, 2.889, 2.283], [6.72, 10.121, 11.972], [5.977, 13.462, 6.591], [1.731, 4.209, 4.116], [4.242, 9.082, 3.928], [5.934, 11.157, 3.28], [12.433, 3.429, 12.601], [6.75, 1.298, 1.271], [4.588, 7.045, 13.877], [9.942, 4.008, 5.757], [4.868, 6.701, 9.861], [1.53, 5.661, 7.8], [0.014, 2.995, 5.954], [8.771, 6.508, 1.346], [3.564, 10.988, 0.176], [0.658, 12.347, 12.286], [2.245, 4.207, 11.853], [4.384, 13.242, 10.239], [5.4, 13.427, 12.786], [3.803, 2.681, 8.655], [1.536, 7.939, 6.256], [0.861, 6.614, 12.053], [3.545, 0.425, 4.462], [10.97, 9.301, 10.084]]}}, "run_times": ["a learned potential's quench at 0.5 K/ps in LAMMPS, 4 melts to a run, 4 runs (399 to 401 atoms): 4,112 to 4,674 s each on 4 vCPUs (AMD EPYC).", "a learned potential's quench of 6 small cells in LAMMPS (79 atoms): 155 s on 4 vCPUs (AMD EPYC).", "r²SCAN-D3 relaxation, 6 runs (78 to 81 atoms): 165 to 406 s each on 16 vCPUs (AMD EPYC, Intel Xeon).", "r²SCAN-D3 single point, 6 runs (78 to 81 atoms): 8 to 37 s each on 16 vCPUs (AMD EPYC, Intel Xeon).", "HSE06 single point, 6 runs (78 to 81 atoms): 26 to 61 s each on 16 vCPUs (AMD EPYC, Intel Xeon)."]}